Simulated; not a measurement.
{"material": "Pmn2₁ Cu₂CdSiS₄(010) on P-3m1 HfS₂(0001)", "family": "junctions of semiconductors and insulators", "design": {"substrate": "HfS2", "film": "Cu2CdSiS4", "fit": 1}, "method": "One abrupt interface between two stoichiometric slabs in vacuum, at 0 K, with the film strained to the substrate. Indices are on the axes of each space group's standard setting. Each crystal was relaxed beforehand in r²SCAN+rVV10 in VASP. The learned potential PET-MAD ranked its faces and endings, and with D3 chose the arrangement, and but for magnetic metals and some other magnets set the film's thinning and inner displacements and each slab's far face, which DFT holds as they are. r²SCAN+rVV10 in our DFT code (PAW, 480 eV, dipole correction) relaxed up to 6 Å on each side of the interface, and the same atoms of each slab alone, for up to three pairs of endings. The values are those of the pair with the highest work of separation less the cost of its two cuts, which is the potential's less what the bare slabs gain in DFT. Band edges are those of the unstrained bulk crystals in HSE06, plus any spin–orbit shift from r²SCAN in VASP, lined up by the atoms' potentials in each slab's middle, and followed to the interface along any field there.", "check_against_measurements": {"summary": "The valence offsets were compared with published measurements on 103 pairs, whatever face was measured, and the conduction offsets on 40, many of them derived from measured gaps. They were 0.91 and 0.93 eV off (root mean square). Half of the valence offsets were within 0.38 eV, but 19 missed by over 1 eV, and the worst by 3.9 eV. Sorted afterwards, those with a face that is said to be made neutral by a partly filled plane, or with a warning of a field, did no better than predicting no change, and those with a gap of over 6 eV were about 1.2 eV off. The work and the dipole are unchecked. About a fifth of the library was added after this comparison: most of its magnets, ordered alloys and semimetals, every crystal of over 24 atoms, and those with Pr, Nd or a noble gas.", "properties": {"valence offset": {"bar": "missed, with a mean error in a change of 0.92 eV, against a bar of 0.35 and 1.76 for predicting no change", "least_change_taken_as_resolved": "0.95 eV"}, "conduction offset": {"bar": "missed, with a mean error in a change of 0.70 eV, against a bar of 0.35 and 1.42 for predicting no change", "least_change_taken_as_resolved": "0.95 eV"}}}, "warnings": ["Nothing tests how far the two crystals would react in time, or whether this interface could be grown. Other faces, endings or oxygen contents can give very different values."], "substrate": {"formula": "HfS2", "space_group": "P-3m1", "lattice_lengths_A": [3.63, 3.63, 5.885], "face": "(0001)", "cells_in_the_ending": 1, "outer_planes_before_relaxing": "S, Hf at 1.4 Å, S at 2.9 Å", "on_the_relaxed_bare_face": "each element's outermost atom lies at a depth of 0.0 Å for S and 1.4 Å for Hf", "hse06_gap_eV": 1.85, "r2scan_rvv10_gap_without_spin_orbit_coupling_eV": 1.33, "spin_orbit_coupling_included": true, "bare_ionisation_energy_eV": 6.81, "bare_electron_affinity_eV": 4.96}, "film": {"formula": "Cu2CdSiS4", "space_group": "Pmn2_1", "lattice_lengths_A": [7.579, 6.415, 6.223], "face": "(010)", "cells_in_the_ending": 1, "outer_planes_before_relaxing": "Cu₂S₂, SiS at 0.9 Å, CdS at 1.2 Å", "on_the_relaxed_bare_face": "each element's outermost atom lies at a depth of 0.0 Å for S, 0.8 Å for Cu, 1.0 Å for Si and 1.4 Å for Cd", "note": "The lattice lengths are the unstrained crystal's, and the bare levels the strained film's.", "hse06_gap_eV": 2.36, "r2scan_rvv10_gap_without_spin_orbit_coupling_eV": 1.44, "spin_orbit_coupling_included": true, "bare_ionisation_energy_eV": 5.95, "bare_electron_affinity_eV": 3.6}, "fit": "1 cell of Cu₂CdSiS₄(010) on 4 of HfS₂(0001), with [001] along [1-100], in 45.6 Å² and 112 atoms; the film is strained by +1.0% and −4.2% in the plane and +2.1% along its normal", "values": {"valence_offset_eV": 0.82, "conduction_offset_eV": 1.33, "work_of_separation_J_per_m2": 0.27, "shortest_distance_across_A": 2.42, "interface_dipole_eV": -0.04, "alignment": "staggered (type II), with the lower conduction edge in HfS₂ and the higher valence edge in Cu₂CdSiS₄"}, "standard_errors": {}, "definitions": {"valence_offset_eV": "The film's valence edge less the substrate's.", "conduction_offset_eV": "The film's conduction edge less the substrate's.", "work_of_separation_J_per_m2": "The energy to part the interface into two relaxed slabs, with the film still strained.", "shortest_distance_across_A": "The shortest distance between an atom of the substrate and one of the film.", "interface_dipole_eV": "How far joining raises the film's levels against the substrate's, from where a common vacuum level puts them."}, "search": ["the learned potential PET-MAD, with D3's dispersion, relaxed 32 placings, and has a work of separation of 0.36 J/m² for this one", "HfS₂ ends, before relaxing and in one cell of its face, in S, Hf at 1.4 Å, S at 2.9 Å", "Cu₂CdSiS₄ ends, before relaxing and in one cell of its face, in Cu₂S₂, SiS at 0.9 Å, CdS at 1.2 Å"], "other_endings": [], "bonding": "shortest distance across 2.42 Å (Cu–S, the film's atom first); contacts within 1.17 times their covalent radii and 0.7 Å of both atoms' shortest: Cu–S 4.4 per nm² at 2.42–2.45 Å", "structure": {"cell_A": [[0.0, 6.287, 0.0], [-7.26, 0.0, 0.0], [0.0, 0.0, 60.48]], "symbols": "S Hf S S Hf S S Hf S S Hf S S Hf S S Hf S S Hf S S Hf S S Hf S S Hf S S Hf S S Hf S S Hf S S Hf S S Hf S S Hf S S S Cu Cu S Si Cd S S Cd Si S Cu Cu S S S S Cu Cu S Si Cd S S Cd Si S Cu Cu S S S S Cu Cu S Si Cd S S Cd Si S Cu Cu S S S S Cu Cu S Si Cd S S Cd Si S Cu Cu S S", "substrate_atoms": 48, "positions_from_the_learned_potential_A": [[-1.82, 1.04, 6.69], [-3.64, 6.27, 8.13], [-3.63, 2.09, 9.56], [-1.81, 1.05, 12.57], [-3.63, 6.29, 14.01], [-3.63, 2.1, 15.44], [-1.81, 1.05, 18.46], [-3.63, 6.29, 19.89], [-3.63, 2.1, 21.33], [-1.81, 1.09, 24.3], [-3.63, 6.29, 25.69], [-3.62, 2.08, 27.25], [-3.63, 4.18, 6.69], [-5.45, 3.13, 8.13], [-5.45, 5.23, 9.56], [-3.63, 4.19, 12.57], [-5.44, 3.14, 14.01], [-5.44, 5.24, 15.44], [-3.63, 4.19, 18.46], [-5.44, 3.14, 19.89], [-5.44, 5.24, 21.33], [-3.63, 4.16, 24.32], [-5.44, 3.16, 25.77], [-5.44, 5.28, 27.1], [-5.45, 1.04, 6.69], [-0.01, 6.27, 8.13], [-0.0, 2.09, 9.56], [-5.44, 1.05, 12.57], [0.0, 0.0, 14.01], [-7.26, 2.1, 15.44], [-5.44, 1.05, 18.46], [0.0, 0.0, 19.89], [-7.26, 2.1, 21.33], [-5.44, 1.09, 24.3], [-7.26, 0.0, 25.69], [-0.01, 2.08, 27.25], [-0.0, 4.18, 6.69], [-1.82, 3.13, 8.13], [-1.82, 5.23, 9.56], [-0.0, 4.19, 12.57], [-1.81, 3.14, 14.01], [-1.81, 5.24, 15.44], [-0.0, 4.19, 18.46], [-1.81, 3.14, 19.89], [-1.81, 5.24, 21.33], [-7.26, 4.17, 24.32], [-1.81, 3.16, 25.77], [-1.81, 5.27, 27.14], [-0.15, 1.38, 53.79], [-3.5, 1.37, 53.79], [-0.04, 5.61, 53.01], [-3.61, 5.61, 53.0], [-1.82, 4.29, 53.03], [-1.82, 2.14, 52.75], [-5.45, 2.09, 52.38], [-5.46, 4.66, 52.21], [-1.82, 1.61, 50.64], [-1.83, 5.35, 50.63], [-5.45, 5.31, 50.17], [-5.45, 1.15, 50.04], [-0.07, 2.24, 49.32], [-3.57, 2.24, 49.32], [-7.15, 4.51, 49.17], [-3.75, 4.51, 49.17], [-0.17, 1.37, 47.18], [-3.48, 1.37, 47.18], [-7.24, 5.39, 47.07], [-3.68, 5.39, 47.05], [-1.82, 4.31, 46.27], [-1.82, 2.18, 46.11], [-5.46, 2.21, 45.85], [-5.46, 4.75, 45.77], [-1.82, 1.6, 44.05], [-1.83, 5.36, 43.98], [-5.45, 5.32, 43.7], [-5.45, 1.17, 43.55], [-0.05, 2.24, 42.76], [-3.6, 2.25, 42.76], [-7.11, 4.51, 42.64], [-3.79, 4.52, 42.63], [-0.17, 1.37, 40.63], [-3.48, 1.37, 40.62], [-7.24, 5.39, 40.51], [-3.68, 5.39, 40.5], [-1.82, 4.31, 39.72], [-1.82, 2.18, 39.56], [-5.46, 2.21, 39.3], [-5.46, 4.75, 39.21], [-1.82, 1.6, 37.5], [-1.83, 5.36, 37.42], [-5.45, 5.32, 37.15], [-5.45, 1.17, 37.0], [-0.05, 2.24, 36.21], [-3.6, 2.25, 36.2], [-7.11, 4.51, 36.09], [-3.79, 4.52, 36.08], [-0.15, 1.4, 34.05], [-3.5, 1.4, 34.05], [-7.24, 5.43, 33.99], [-3.66, 5.44, 33.98], [-1.82, 4.31, 33.27], [-1.82, 2.21, 32.99], [-5.45, 2.27, 32.67], [-5.45, 4.78, 32.78], [-1.82, 1.64, 30.91], [-1.82, 5.41, 31.01], [-5.45, 5.29, 30.69], [-5.44, 1.15, 30.41], [-7.23, 2.31, 29.69], [-3.66, 2.3, 29.64], [-7.15, 4.55, 29.72], [-3.75, 4.54, 29.73]], "relaxed_positions_A": [[-1.82, 1.04, 6.69], [-3.64, 6.27, 8.13], [-3.63, 2.09, 9.56], [-1.81, 1.05, 12.57], [-3.63, 6.29, 14.01], [-3.63, 2.1, 15.44], [-1.81, 1.05, 18.46], [-3.63, 6.29, 19.89], [-3.63, 2.1, 21.33], [-1.81, 1.08, 24.29], [-3.63, 6.29, 25.69], [-3.62, 2.08, 27.25], [-3.63, 4.18, 6.69], [-5.45, 3.13, 8.13], [-5.45, 5.23, 9.56], [-3.63, 4.19, 12.57], [-5.44, 3.14, 14.01], [-5.44, 5.24, 15.44], [-3.63, 4.19, 18.46], [-5.44, 3.14, 19.89], [-5.44, 5.24, 21.33], [-3.62, 4.17, 24.31], [-5.44, 3.16, 25.77], [-5.44, 5.28, 27.1], [-5.45, 1.04, 6.69], [-0.01, 6.27, 8.13], [-0.0, 2.09, 9.56], [-5.44, 1.05, 12.57], [0.0, 0.0, 14.01], [-7.26, 2.1, 15.44], [-5.44, 1.05, 18.46], [0.0, 0.0, 19.89], [-7.26, 2.1, 21.33], [-5.44, 1.1, 24.29], [-7.26, 0.0, 25.69], [-0.01, 2.08, 27.25], [-0.0, 4.18, 6.69], [-1.82, 3.13, 8.13], [-1.82, 5.23, 9.56], [0.0, 4.19, 12.57], [-1.81, 3.14, 14.01], [-1.81, 5.24, 15.44], [0.0, 4.19, 18.46], [-1.81, 3.14, 19.89], [-1.81, 5.24, 21.33], [-7.26, 4.17, 24.31], [-1.81, 3.16, 25.77], [-1.81, 5.28, 27.14], [-0.14, 1.39, 53.81], [-3.49, 1.38, 53.81], [-0.03, 5.62, 53.03], [-3.61, 5.62, 53.02], [-1.82, 4.3, 53.05], [-1.82, 2.15, 52.77], [-5.45, 2.1, 52.4], [-5.45, 4.67, 52.23], [-1.82, 1.62, 50.66], [-1.82, 5.36, 50.65], [-5.45, 5.32, 50.19], [-5.45, 1.16, 50.06], [-0.06, 2.25, 49.34], [-3.56, 2.25, 49.34], [-7.15, 4.52, 49.19], [-3.75, 4.52, 49.19], [-0.16, 1.38, 47.2], [-3.48, 1.38, 47.2], [-7.23, 5.4, 47.09], [-3.68, 5.4, 47.07], [-1.82, 4.32, 46.29], [-1.82, 2.19, 46.13], [-5.46, 2.22, 45.87], [-5.45, 4.76, 45.78], [-1.82, 1.61, 44.07], [-1.83, 5.37, 44.0], [-5.45, 5.33, 43.72], [-5.45, 1.18, 43.57], [-0.04, 2.25, 42.78], [-3.6, 2.26, 42.77], [-7.11, 4.52, 42.66], [-3.79, 4.53, 42.65], [-0.16, 1.38, 40.65], [-3.48, 1.38, 40.64], [-7.23, 5.4, 40.53], [-3.68, 5.4, 40.52], [-1.82, 4.32, 39.74], [-1.82, 2.19, 39.58], [-5.46, 2.22, 39.32], [-5.45, 4.76, 39.23], [-1.82, 1.61, 37.52], [-1.83, 5.37, 37.44], [-5.45, 5.33, 37.17], [-5.45, 1.18, 37.02], [-0.04, 2.25, 36.23], [-3.6, 2.26, 36.22], [-7.11, 4.52, 36.11], [-3.79, 4.53, 36.1], [-0.15, 1.4, 34.07], [-3.49, 1.4, 34.07], [-7.24, 5.43, 34.0], [-3.66, 5.44, 33.99], [-1.82, 4.32, 33.27], [-1.82, 2.2, 33.01], [-5.45, 2.26, 32.7], [-5.45, 4.78, 32.78], [-1.82, 1.63, 30.92], [-1.82, 5.41, 31.02], [-5.45, 5.29, 30.7], [-5.44, 1.15, 30.42], [-7.24, 2.3, 29.68], [-3.65, 2.29, 29.66], [-7.14, 4.54, 29.73], [-3.75, 4.54, 29.73]], "largest_force_eV_per_A": 0.014}, "run_times": ["structure search with the learned potential PET-MAD and D3 (112 atoms): 127 s on 16 vCPUs (AMD EPYC).", "r²SCAN+rVV10 potentials and edges of a bulk crystal in our DFT code, 2 runs (3 to 16 atoms): 5 to 8 s each on 16 vCPUs (AMD EPYC).", "HSE06 band edges of a bulk crystal in our DFT code, 2 runs (3 to 16 atoms): 8 to 22 s each on 16 vCPUs (AMD EPYC).", "r²SCAN+rVV10 relaxation of a slab in our DFT code, 3 runs (48 to 112 atoms): 17 to 218 s each on 16 vCPUs (AMD EPYC, Intel Xeon).", "r²SCAN+rVV10 single point of a slab in our DFT code, 3 runs (48 to 112 atoms): 15 to 248 s each on 16 vCPUs (AMD EPYC, Intel Xeon)."]}